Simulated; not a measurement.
{"formula": "Zn3Ga2(SeO3)6", "space_group": "P2_1/c", "property": "effective masses", "method": {"name": "r²SCAN without spin–orbit coupling or phonons, as the bare bands' conductivity masses, averaged over each edge's carriers at 300 K", "program": "The DFT code and BoltzTraP2 26.3.1"}, "notes": ["A carrier's mass is the harmonic mean over directions.", "The distance to the next band is the least at one k-point, among the states within 0.1 eV of the edge.", "Coordinates of k are in the reciprocal axes of the conventional cell.", "The remaining notes are on the crystal's structure and ground state.", "The gap in r²SCAN is typically 20 to 30% too narrow, by our tests."], "caution": "Some of these results are doubtful; see the notes after them.", "structure": {"cell": {"a": 12.329, "b": 8.303, "c": 7.668, "beta": 96.14}, "sites": [["Zn", "2a", 0, 0, 0], ["Zn", "4e", 0.1248, 0.1004, 0.3822], ["Ga", "4e", 0.3293, 0.5054, 0.1401], ["Se", "4e", 0.1057, 0.6805, 0.1839], ["Se", "4e", 0.2827, 0.0974, 0.0531], ["Se", "4e", 0.4549, 0.6969, 0.8647], ["O", "4e", 0.0017, 0.7404, 0.5423], ["O", "4e", 0.0242, 0.5262, 0.2392], ["O", "4e", 0.1668, 0.0399, 0.1401], ["O", "4e", 0.1805, 0.5886, 0.034], ["O", "4e", 0.2501, 0.0227, 0.8492], ["O", "4e", 0.2544, 0.1998, 0.517], ["O", "4e", 0.3661, 0.7306, 0.1974], ["O", "4e", 0.3846, 0.5288, 0.9151], ["O", "4e", 0.4517, 0.1079, 0.7563]], "relaxed_in": "r²SCAN", "starting_structure": "a guess, made by putting other elements into another crystal's structure, and relaxing or resizing it with learned potentials"}, "values": {"electron_mass_mₑ": 6.0, "electron_masses_by_direction_mₑ": {"at 7° from c": 3.5, "along b": 8.7, "at 7° from the normal to the bc plane": 10}, "electron_density_of_states_mass_mₑ": 10, "effective_density_of_conduction_states_at_300_K_per_cm3": 8e+20, "conduction_bottom_at": "near k = (0.28, 0.04, 0.28)", "distance_to_the_next_conduction_band_eV": 0.0, "hole_mass_mₑ": 4.6, "hole_masses_by_direction_mₑ": {"at 15° from the normal to the ab plane": 2.6, "at 15° from a": 7.1, "along b": 7.5}, "hole_density_of_states_mass_mₑ": 4.6, "effective_density_of_valence_states_at_300_K_per_cm3": 2.5e+20, "valence_top_at": "Γ", "distance_to_the_next_valence_band_eV": 0.0}, "ground_state": {"method": "r²SCAN", "program": "dft", "energy_above_hull_meV_per_atom": 0, "magnetic_order": "none"}, "notes_on_the_results": {"on_the_method": {"known_error": "We have no test on bands as narrow as its electrons' and holes', whose masses depend strongly on the functional, and whose real carriers often hop as small polarons."}}, "run_times": {"this_property": ["r²SCAN single point with band energies, 7 runs (58 atoms, 12 k-points): from 10 s (bands at 1 k-point) to 3.5 min (bands at 320 k-points) on 16 vCPUs (AMD EPYC), summing to 12 min.", "BoltzTraP2, band interpolation and Boltzmann transport (58 atoms, 16 bands, 484 irreducible k-points): 15 s on 4 vCPUs (AMD EPYC).", "Together these used 3.3 vCPU-hours."]}}